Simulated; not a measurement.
{"property": "segregation of a dopant, solute or vacancy to a planar fault", "host": "ZnSe", "host_structure": "zinc-blende", "fault": "coherent twin boundary on (1 1 1)", "guest": "F on a site of Se, at a charge of +1", "series": ["Guests on sites of Se at the coherent twin boundary on (1 1 1) in zinc-blende ZnSe"], "definition": "A segregation energy is that of the cell with the guest at a site, less that with it at the reference, 7.8 Å from the fault's middle. A negative one means that the fault binds the guest. The twin is a rotated one, which keeps the crystal's polarity. The cell has a uniform background of opposite charge, and no free carriers. The record is for this charge alone, which needn't be the stable one. The fault is polar: in r²SCAN an electron's potential energy steps by +0.006 eV across it, as the height rises towards the cation face. So a positive guest lies 0.006 eV higher anywhere below the fault, until free carriers screen the step. Its energies are shifted to count from the crystal on the other side, with the repeated cell's own field taken out. Every method takes r²SCAN's step, so they agree more than they otherwise would.", "method": "r²SCAN, with plane waves and PAW, in a fixed periodic cell of 240 sites, in which the faults lie 16 Å apart and the guest 13.9 Å from its images. The learned potential PET-MAD, which knows no charge, relaxed 20 starts, with the guest or its neighbours pushed off each site. r²SCAN relaxed every atom, from each ideal site and from a form off it, and from six pushes of the guest or a neighbour, shaken and without symmetry. The plane waves faded out smoothly about a cutoff of 570 eV, with Gaussian smearing of 0.01 eV, and energies are taken to zero width. The k-mesh was 2×2×1, shifted off Γ. The DFT code's search for lower electronic states ran on each final structure, and included magnetic ones. HSE06 and PBEsol repeated the main sites as single points on r²SCAN's structures, at 510 and 510 eV. The structures were scaled by 0.994 for PBEsol, which brings the pure host to that functional's own volume. There is no spin–orbit coupling, and no vibration or temperature. Neighbours are listed out to 2.99 Å, or to 1.22 times the nearest one's distance if that is more.", "known_errors": "No segregation energy has been checked against a measurement. Wider or longer cells moved ten guests' energies by 0.003 eV (3%) on average, and at most by 0.019. A search with about three times the starts, and harder shakes, changed one of 32 cases drawn at random by over 0.01 eV: an interstitial H, by 0.08. None of those guests had a lone pair.", "segregation_energy_on_the_site_nearest_the_fault's_middle_eV": {"r2SCAN": -0.02, "HSE06": -0.016, "PBEsol": -0.022}, "agreement": "The methods agree on the sign. They span 0.006, or 31% of their mean size.", "sites": [{"height_ang": 1.23, "segregation_energy_eV": {"r2SCAN": -0.02, "HSE06": -0.016, "PBEsol": -0.022}, "r2SCAN": {"without_the_guest": {"stacking": "hexagonal", "neighbours_ang": "3 Zn at 2.454, 1 Zn at 2.459", "bader_charge_e": -0.84}, "neighbours_ang": "1 Zn at 2.013, 1 Zn at 2.018", "move_off_the_site_ang": 0.63, "bader_charge_e": -0.8, "gap_on_a_mesh_that_misses_the_band_edges_eV": 2.27}}, {"height_ang": -2.05, "segregation_energy_eV": {"r2SCAN": 0.003, "HSE06": 0.005, "PBEsol": 0.006}, "r2SCAN": {"without_the_guest": {"stacking": "cubic", "neighbours_ang": "4 Zn at 2.455", "bader_charge_e": -0.84}, "neighbours_ang": "2 Zn at 2.016", "move_off_the_site_ang": 0.66, "bader_charge_e": -0.8, "gap_on_a_mesh_that_misses_the_band_edges_eV": 2.27}}, {"height_ang": 4.5, "segregation_energy_eV": {"r2SCAN": -0.005}, "r2SCAN": {"without_the_guest": {"stacking": "cubic", "neighbours_ang": "4 Zn at 2.454", "bader_charge_e": -0.84}, "neighbours_ang": "2 Zn at 2.013", "move_off_the_site_ang": 0.66, "bader_charge_e": -0.8, "gap_on_a_mesh_that_misses_the_band_edges_eV": 2.28}}, {"height_ang": -5.32, "segregation_energy_eV": {"r2SCAN": 0.006}, "r2SCAN": {"without_the_guest": {"stacking": "cubic", "neighbours_ang": "4 Zn at 2.454", "bader_charge_e": -0.84}, "neighbours_ang": "2 Zn at 2.016", "move_off_the_site_ang": 0.65, "bader_charge_e": -0.8, "gap_on_a_mesh_that_misses_the_band_edges_eV": 2.26}}, {"height_ang": 7.77, "role": "the reference", "stands_at_eV": 0.0, "r2SCAN": {"without_the_guest": {"stacking": "cubic", "neighbours_ang": "4 Zn at 2.454", "bader_charge_e": -0.84}, "neighbours_ang": "2 Zn at 2.016", "move_off_the_site_ang": 0.65, "bader_charge_e": -0.8, "gap_on_a_mesh_that_misses_the_band_edges_eV": 2.27}}], "clean_fault_r2SCAN": {"energy_mJ_per_m2": 9.2, "expansion_along_the_normal_ang": 0.012, "volume_for_each_site_ang3": 22.76}, "perfect_crystal_r2SCAN": {"space_group": "F-43m (216)", "unstrained_cell_to_which_the_indices_refer": {"a_ang": 5.667, "b_ang": 5.667, "c_ang": 5.667, "alpha": 90.0, "beta": 90.0, "gamma": 90.0}, "bulk_modulus_at_fixed_shape_and_sites_GPa": 65, "unstrained_gap_eV": 1.88}, "structures_r2SCAN": {"about": "The atoms are those nearest the guest, in Å from it, with z along the fault's normal.", "cell_ang": [[12.021, -6.94, 0.0], [0.0, 13.88, 0.0], [0.0, 0.0, 32.739]], "at_a_height_of_1.23_ang": ["F 0.000 0.000 0.000", "Zn 0.000 -1.738 1.015", "Zn 0.000 0.360 -1.986", "Zn 2.421 1.900 1.343", "Zn -2.421 1.900 1.343", "Se 0.000 -1.879 -2.920", "Se -2.015 -2.934 0.334", "Se 2.015 -2.934 0.334", "Se 1.953 1.606 -2.835", "Se -1.954 1.606 -2.835", "Se 0.000 -1.724 3.500", "Se 4.042 0.479 0.349", "Se -4.042 0.479 0.349", "Zn -2.030 -3.000 -2.126", "Zn 2.030 -3.000 -2.126", "Se 1.986 4.016 0.351", "Se -1.987 4.016 0.351", "Se 1.993 1.683 3.669", "Se -1.994 1.683 3.669"], "at_the_reference": ["F 0.000 0.000 0.000", "Zn 0.348 -1.925 0.487", "Zn -1.493 1.263 0.487", "Zn 0.452 0.261 -3.319", "Zn 2.888 1.668 0.635", "Se -1.559 -3.186 -0.369", "Se -3.539 0.243 -0.369", "Se 0.460 -2.014 2.916", "Se -1.514 1.405 2.916", "Se 2.383 -3.095 -0.348", "Se -1.489 3.612 -0.348", "Se -1.583 -0.914 -3.641", "Se 2.466 1.424 2.953", "Zn -3.573 -2.063 0.465", "Zn -1.546 -0.892 3.774", "Se 2.497 -0.905 -3.640", "Se 0.465 2.615 -3.640", "Se 2.460 3.774 -0.384", "Se 4.498 0.244 -0.384"]}, "run_times": ["r²SCAN relaxation of the perfect crystal, in the DFT code (2 atoms): 9 s on 8 vCPUs (AMD EPYC).", "r²SCAN relaxation of a fault, with single points of it and of the perfect crystal, in the DFT code, 2 runs (20 to 44 atoms): 309 to 900 s each on 16 vCPUs (Intel Xeon).", "a search of a guest's sites and forms on the learned potential PET-MAD (240 atoms): 104 s on 16 vCPUs (AMD EPYC).", "r²SCAN runs of the wide cell without a guest, in the DFT code, 2 runs (240 atoms): 58 to 770 s each on 16 vCPUs (AMD EPYC, Intel Xeon).", "r²SCAN relaxation and single point of a guest at one site, in the DFT code, 10 runs (240 atoms): 699 to 1,363 s each on 32 vCPUs (AMD EPYC, Intel Xeon).", "r²SCAN relaxation and single point of a guest at one site, in the DFT code, 30 runs (240 atoms): 40 to 56 s each on one H100.", "HSE06 single points on r²SCAN's structures, in the DFT code (240 atoms): 213 s on one H100.", "PBEsol search for the perfect crystal's volume, in the DFT code (2 atoms): 4 s on 8 vCPUs (AMD EPYC).", "PBEsol single points on r²SCAN's structures, in the DFT code, 3 runs (240 atoms): 19 to 20 s each on one H100."]}